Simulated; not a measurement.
{"series": "Ordered monolayers: R = 12,12,12-trifluorododecyl; bare anatase TiO₂(101); 3.88 molecules per nm²", "what_changes": "the head", "about": "These values are gathered from the members' own records, and the series may have further members that aren't given here. A pair of members is compared in the methods that have both. The methods disagree on it if two put it in opposite orders, each by more than any stated margin, and it's otherwise too close to tell if one is within that margin. Signs are counted likewise. A percentage is null where the mean size is within the margin. Agreement between methods doesn't show that they're right.", "quantities": [{"quantity": "the energy of the equation, per molecule, in eV", "methods_and_checks": ["Plane-wave PAW DFT in VASP 6.6.1, at 0 K with no vibrations. rev-vdW-DF2 relaxed the structures, and r²SCAN+rVV10, optB88-vdW and BEEF-vdW are single points on those. These calculations missed our marks against measured monolayers, as their changes of work function are off by 69 to 87%, mostly too negative, and their energies are unchecked. A second, harder search of 55 random layers found a packing over 0.1 eV lower for 3 of them, by up to 0.3 eV (16%). It moved their changes of work function, which depend strongly on the packing, by about 0.14 eV (12%) on average, and by up to 1.6 eV."], "members": [{"member": "R–COOH → RCOO* + H*", "note": "Protons moved as it relaxed. In each cell the molecules have given 2 to the face, where by the equation they give 3. The values are of the relaxed structure.", "rev-vdW-DF2": -2.21, "r²SCAN+rVV10": -2.41, "optB88-vdW": -2.78, "BEEF-vdW": -1.73}, {"member": "R–PO(OH)₂ → RPO₃H* + H*", "note": "Protons moved as it relaxed. In each cell the molecules have given 2 to the face, where by the equation they give 3. The values are of the relaxed structure.", "rev-vdW-DF2": -3.01, "r²SCAN+rVV10": -3.23, "optB88-vdW": -3.61, "BEEF-vdW": -2.35}, {"member": "R–SH → RS* + H*", "note": "Protons moved as it relaxed. In each cell the molecules have given 1 to the face, where by the equation they give 3. The values are of the relaxed structure.", "rev-vdW-DF2": -1.69, "r²SCAN+rVV10": -1.8, "optB88-vdW": -2.2, "BEEF-vdW": -1.28}], "agreement": {"margin": 0.1, "all methods": {"on_each_member's_sign": {"agree": 3, "disagree": 0}, "on_each_pair's_order": {"agree": 3, "disagree": 0}}, "r²SCAN+rVV10 against rev-vdW-DF2": {"on_each_member's_sign": {"agree": 3, "disagree": 0}, "on_each_pair's_order": {"agree": 3, "disagree": 0}, "mean_difference": -0.177, "mean_absolute_difference_as_percent_of_the_mean_size": 7.7, "mean_absolute_difference_in_changes_between_members_as_percent_of_their_mean_size": 8.3}, "optB88-vdW against rev-vdW-DF2": {"on_each_member's_sign": {"agree": 3, "disagree": 0}, "on_each_pair's_order": {"agree": 3, "disagree": 0}, "mean_difference": -0.56, "mean_absolute_difference_as_percent_of_the_mean_size": 24.3, "mean_absolute_difference_in_changes_between_members_as_percent_of_their_mean_size": 6.8}, "BEEF-vdW against rev-vdW-DF2": {"on_each_member's_sign": {"agree": 3, "disagree": 0}, "on_each_pair's_order": {"agree": 3, "disagree": 0}, "mean_difference": 0.517, "mean_absolute_difference_as_percent_of_the_mean_size": 22.4, "mean_absolute_difference_in_changes_between_members_as_percent_of_their_mean_size": 18.9}}}, {"quantity": "the change of work function, in eV", "methods_and_checks": ["Plane-wave PAW DFT in VASP 6.6.1, at 0 K with no vibrations. rev-vdW-DF2 relaxed the structures, and r²SCAN+rVV10, optB88-vdW and BEEF-vdW are single points on those. These calculations missed our marks against measured monolayers, as their changes of work function are off by 69 to 87%, mostly too negative, and their energies are unchecked. A second, harder search of 55 random layers found a packing over 0.1 eV lower for 3 of them, by up to 0.3 eV (16%). It moved their changes of work function, which depend strongly on the packing, by about 0.14 eV (12%) on average, and by up to 1.6 eV."], "members": [{"member": "R–COOH → RCOO* + H*", "note": "Protons moved as it relaxed. In each cell the molecules have given 2 to the face, where by the equation they give 3. The values are of the relaxed structure.", "rev-vdW-DF2": -0.29, "r²SCAN+rVV10": -0.28, "optB88-vdW": -0.28, "BEEF-vdW": -0.21}, {"member": "R–PO(OH)₂ → RPO₃H* + H*", "note": "Protons moved as it relaxed. In each cell the molecules have given 2 to the face, where by the equation they give 3. The values are of the relaxed structure.", "rev-vdW-DF2": -0.43, "r²SCAN+rVV10": -0.39, "optB88-vdW": -0.43, "BEEF-vdW": -0.35}, {"member": "R–SH → RS* + H*", "note": "Protons moved as it relaxed. In each cell the molecules have given 1 to the face, where by the equation they give 3. The values are of the relaxed structure.", "rev-vdW-DF2": 0.27, "r²SCAN+rVV10": 0.29, "optB88-vdW": 0.28, "BEEF-vdW": 0.32}], "agreement": {"margin": 0.3, "all methods": {"on_each_member's_sign": {"agree": 1, "disagree": 0, "too_close_to_tell": 2}, "on_each_pair's_order": {"agree": 2, "disagree": 0, "too_close_to_tell": 1}}, "r²SCAN+rVV10 against rev-vdW-DF2": {"on_each_member's_sign": {"agree": 1, "disagree": 0, "too_close_to_tell": 2}, "on_each_pair's_order": {"agree": 2, "disagree": 0, "too_close_to_tell": 1}, "mean_difference": 0.0233, "mean_absolute_difference_as_percent_of_the_mean_size": 7.1, "mean_absolute_difference_in_changes_between_members_as_percent_of_their_mean_size": 4.3}, "optB88-vdW against rev-vdW-DF2": {"on_each_member's_sign": {"agree": 1, "disagree": 0, "too_close_to_tell": 2}, "on_each_pair's_order": {"agree": 2, "disagree": 0, "too_close_to_tell": 1}, "mean_difference": 0.00667, "mean_absolute_difference_as_percent_of_the_mean_size": 2.0, "mean_absolute_difference_in_changes_between_members_as_percent_of_their_mean_size": 1.4}, "BEEF-vdW against rev-vdW-DF2": {"on_each_member's_sign": {"agree": 1, "disagree": 0, "too_close_to_tell": 2}, "on_each_pair's_order": {"agree": 2, "disagree": 0, "too_close_to_tell": 1}, "mean_difference": 0.07, "mean_absolute_difference_as_percent_of_the_mean_size": 21.2, "mean_absolute_difference_in_changes_between_members_as_percent_of_their_mean_size": 4.3}}}]}